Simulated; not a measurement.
{"material": "Fm-3m Fe₃Si(110) on I4/mmm Tb₂O₂Te(103)", "family": "metals on semiconductors and insulators", "design": {"substrate": "Tb2O2Te", "film": "Fe3Si", "fit": 1}, "method": "One abrupt interface between two stoichiometric slabs in vacuum, at 0 K, with the film strained to the substrate. Indices are on the axes of each space group's standard setting. Each crystal was relaxed beforehand in r²SCAN+rVV10 in VASP. The learned potential PET-MAD ranked its faces and endings, and with D3 chose the arrangement, and but for magnetic metals and some other magnets set the film's thinning and inner displacements and each slab's far face, which DFT holds as they are. r²SCAN+rVV10 in our DFT code (PAW, 480 eV, dipole correction) relaxed up to 6 Å on each side of the interface, and the same atoms of each slab alone, for up to three pairs of endings. The values are those of the pair with the highest work of separation less the cost of its two cuts, which is the potential's less what the bare slabs gain in DFT. Band edges are those of the unstrained bulk crystals in HSE06, plus any spin–orbit shift from r²SCAN in VASP, lined up by the atoms' potentials in each slab's middle, and followed to the interface along any field there.", "check_against_measurements": {"summary": "The barriers were compared with published measurements on 249 pairs, whatever face was measured and with a pair's two barriers related by its measured gap, and were 0.45 eV off for electrons and 0.53 for holes (root mean square), with the largest misses on wide gaps. Their differences between two substrates under one metal beat predicting none, though for electrons only narrowly without the gaps of over 5 eV, but those between two metals on one substrate didn't: they were 0.44 eV off against 0.38, though 70% of those measured at 0.2 eV or more had the right sign. The works were compared with those of 62 pairs, mostly from liquid drops on ceramics or glass and then raised by 28% (the median by which the solid metals' calculated surface energies exceed their liquids' measured surface tensions), and were 0.76 J/m² too high on average, most of all on nitrides, SiC and diamond, and their differences were worse than predicting none (1.04 against 0.54 J/m²). The dipole is unchecked. Where two metals' barriers were calculated to differ by 0.65 eV or more, the measured difference was typically a third of that, so a ranking of metals is the calculation's, and may not hold in real contacts. The 25 electron barriers that were calculated at 0.6 eV or less, with 1.5 eV or more for holes, were 0.5 eV too low on average. About a fifth of the library was added after this comparison: most of its magnets, ordered alloys and semimetals, every crystal of over 24 atoms, and those with Pr, Nd or a noble gas. Eleven electron barriers with those metals, seven of them Cr's, were then 0.77 eV off, or 0.43 without Cr on BN, which was 2.2 eV too low. Three more were stopped unfinished.", "properties": {"electron barrier": {"bar": "missed, with an error in a change of substrate of 0.63 eV, against a bar of 0.40 and 1.31 for predicting no change", "least_change_taken_as_resolved": "0.65 eV"}, "hole barrier": {"bar": "missed, with an error in a change of substrate of 0.80 eV, against a bar of 0.40 and 1.71 for predicting no change", "least_change_taken_as_resolved": "0.8 eV"}}, "failed": {"a barrier's change between two metals on one substrate": "an error of 0.44 eV, against a bar of 0.40 and 0.38 for predicting no change", "work of separation": "an error in a change of 1.04 J/m², against a bar of 0.45 and 0.54 for predicting no change"}}, "known_limit": "Against measurements of liquid metals on crystals with a gap, this method's works of separation did worse than predicting no change. They are those of ideal, clean faces, and can be many times the measured ones, above all on diamond, SiC and nitrides. Where our DFT code holds a lanthanide's 4f shell in the core, it uses pslibrary's PAW files with an added f projector. That projector was set by agreement with VASP, so a repeat in VASP isn't wholly independent.", "warnings": ["r²SCAN often makes a magnetic metal's moments too large, as it may Fe₃Si's.", "The 4f electrons of Tb are held in the core, as for a trivalent atom, by pslibrary's PAW files with an added f projector that was set by agreement with VASP.", "Nothing tests how far the two crystals would react in time, or whether this interface could be grown. Other faces, endings or oxygen contents can give very different values."], "substrate": {"formula": "Tb2O2Te", "space_group": "I4/mmm", "lattice_lengths_A": [3.917, 3.917, 12.436], "face": "(103)", "cells_in_the_ending": 1, "outer_planes_before_relaxing": "O, Tb₂Te at 0.7 Å, O at 1.4 Å, O at 2.8 Å", "on_the_relaxed_bare_face": "each element's outermost atom lies at a depth of 0.0 Å for O, 0.7 Å for Te and 0.7 Å for Tb", "hse06_gap_eV": 1.76, "r2scan_rvv10_gap_without_spin_orbit_coupling_eV": 1.54, "spin_orbit_coupling_included": true, "bare_ionisation_energy_eV": 4.53, "bare_electron_affinity_eV": 2.77}, "film": {"formula": "Fe3Si", "space_group": "Fm-3m", "lattice_lengths_A": [5.609, 5.609, 5.609], "face": "(110)", "cells_in_the_ending": 1, "outer_planes_before_relaxing": "Fe₃Si, Fe₃Si at 2.0 Å", "on_the_relaxed_bare_face": "each element's outermost atom lies at a depth of 0.0 Å for Fe and 0.1 Å for Si", "note": "The lattice lengths are the unstrained crystal's, and the bare levels the strained film's.", "bare_work_function_eV": 4.82}, "fit": "3 cells of Fe₃Si(110) on 2 of Tb₂O₂Te(103), with [1-10] along [010], in 67.0 Å² and 152 atoms; the film is strained by +1.7% and −1.2% in the plane and −0.2% along its normal", "values": {"electron_barrier_eV": 0.3, "hole_barrier_eV": 1.46, "work_of_separation_J_per_m2": 1.52, "shortest_distance_across_A": 2.0, "interface_dipole_eV": 1.75}, "standard_errors": {}, "definitions": {"electron_barrier_eV": "The substrate's conduction edge less the Fermi level.", "hole_barrier_eV": "The Fermi level less the substrate's valence edge.", "work_of_separation_J_per_m2": "The energy to part the interface into two relaxed slabs, with the film still strained.", "shortest_distance_across_A": "The shortest distance between an atom of the substrate and one of the film.", "interface_dipole_eV": "How far joining raises the film's levels against the substrate's, from where a common vacuum level puts them."}, "search": ["the learned potential PET-MAD, with D3's dispersion, relaxed 32 placings, and has a work of separation of 1.69 J/m² for this one", "Tb₂O₂Te ends, before relaxing and in one cell of its face, in O, Tb₂Te at 0.7 Å, O at 1.4 Å, O at 2.8 Å", "Fe₃Si ends, before relaxing and in one cell of its face, in Fe₃Si, Fe₃Si at 2.0 Å", "the potential has no spin, and was given Y in place of Tb and Cr in place of Fe", "in the search, magnetic Fe₃Si kept its bulk's structure throughout"], "other_endings": [], "bonding": "shortest distance across 2.00 Å (Fe–O, the film's atom first); contacts within 1.17 times their covalent radii and 0.7 Å of both atoms' shortest: Fe–O 4.5 per nm² at 2.00–2.26 Å, Fe–Te 9.0 per nm² at 2.66–3.11 Å, Si–Tb 3.0 per nm² at 2.98–2.99 Å, Fe–Tb 6.0 per nm² at 3.04–3.27 Å", "magnetism": ["bulk Fe₃Si is ferromagnetic, with 2.1 to 2.6 µB on Fe and 6.5 µB for each formula unit, which came lowest from 10 collinear starts in VASP's r²SCAN before it was relaxed, by 89 meV for each magnetic atom; longer and non-collinear orders weren't tried, and the real crystal's may differ", "in our DFT code's spheres, which differ from VASP's, its magnetic atoms nearest the interface have 2.2 to 2.9 µB on Fe, against 2.7 to 2.8 µB on Fe at the bare face; inside the slab they have 2.1 to 2.6 µB on Fe", "with spins started as in the bulk, the joined cell has 125.0 µB, and its parts 127.7"], "moments_of_the_structures_atoms_bohr_magnetons": [0.0, -0.0, -0.0, -0.0, 0.0, 0.0, -0.0, 0.0, 0.0, 0.0, 0.0, -0.0, 0.0, 0.0, 0.0, 0.0, 0.0, 0.0, 0.0, 0.0, 0.0, 0.0, 0.0, 0.0, 0.0, 0.0, 0.0, 0.0, 0.0, 0.0, 0.0, -0.0, 0.0, -0.0, -0.0, -0.0, -0.0, 0.04, -0.02, 0.03, 0.0, -0.0, -0.0, -0.0, 0.0, 0.0, -0.0, 0.0, 0.0, 0.0, 0.0, 0.0, 0.0, 0.0, 0.0, 0.0, 0.0, 0.0, 0.0, 0.0, 0.0, 0.0, 0.0, 0.0, -0.0, -0.0, 0.0, 0.0, -0.0, -0.0, 0.0, -0.0, -0.0, -0.0, 0.0, -0.0, -0.03, 0.0, -0.01, 0.03, 2.83, 2.65, 2.65, -0.1, 2.65, 2.1, 2.14, -0.09, 2.64, 2.14, 2.15, -0.09, 2.63, 2.28, 2.23, -0.08, 2.67, 1.97, 2.01, -0.08, 2.8, 2.65, 2.23, -0.06, 2.83, 2.65, 2.65, -0.11, 2.63, 2.15, 2.11, -0.09, 2.63, 2.16, 2.16, -0.09, 2.63, 2.16, 2.28, -0.08, 2.71, 1.99, 1.86, -0.08, 2.87, 2.37, 2.54, -0.07, 2.84, 2.65, 2.65, -0.11, 2.65, 2.13, 2.13, -0.09, 2.64, 2.14, 2.12, -0.09, 2.65, 2.21, 2.26, -0.08, 2.66, 2.11, 2.0, -0.08, 2.78, 2.48, 2.54, -0.11], "structure": {"cell_A": [[3.917, 0.0, 0.0], [0.0, 17.11, 0.0], [0.0, 0.0, 48.0]], "symbols": "O Tb Te Tb O O Tb Te Tb O O Tb Te Tb O O Tb Te Tb O O Tb Te Tb O O Tb Te Tb O O Tb Te Tb O O Tb Te Tb O O Tb Te Tb O O Tb Te Tb O O Tb Te Tb O O Tb Te Tb O O Tb Te Tb O O Tb Te Tb O O Tb Te Tb O O Tb Te Tb O Fe Fe Fe Si Fe Fe Fe Si Fe Fe Fe Si Fe Fe Fe Si Fe Fe Fe Si Fe Fe Fe Si Fe Fe Fe Si Fe Fe Fe Si Fe Fe Fe Si Fe Fe Fe Si Fe Fe Fe Si Fe Fe Fe Si Fe Fe Fe Si Fe Fe Fe Si Fe Fe Fe Si Fe Fe Fe Si Fe Fe Fe Si Fe Fe Fe Si", "substrate_atoms": 80, "positions_from_the_learned_potential_A": [[1.96, 6.6, 7.44], [1.96, 4.49, 8.2], [3.91, 1.76, 8.08], [3.91, 7.38, 8.15], [3.92, 5.3, 8.86], [1.96, 4.02, 10.32], [1.96, 1.84, 10.88], [1.96, 7.6, 10.92], [3.92, 4.77, 11.06], [3.92, 2.64, 11.67], [1.96, 1.29, 13.06], [3.92, 7.7, 13.73], [1.96, 4.9, 13.77], [0.0, 2.09, 13.81], [1.96, 8.5, 14.48], [0.0, 7.16, 15.9], [3.92, 5.01, 16.57], [1.96, 2.21, 16.62], [1.96, 7.95, 16.66], [1.96, 5.81, 17.33], [0.0, 4.47, 18.75], [3.92, 2.32, 19.42], [0.0, 8.07, 19.46], [1.96, 5.26, 19.5], [1.96, 3.12, 20.17], [0.0, 1.78, 21.6], [1.96, 8.19, 22.27], [-0.0, 5.38, 22.31], [1.96, 2.57, 22.35], [1.96, 0.43, 23.02], [1.98, 7.69, 24.44], [2.02, 5.54, 25.01], [0.06, 2.6, 25.24], [0.01, 8.46, 25.15], [0.05, 6.33, 25.72], [2.08, 5.01, 27.14], [2.12, 2.96, 27.94], [0.36, 17.07, 28.37], [0.13, 5.76, 27.89], [0.22, 3.72, 28.62], [0.0, 15.15, 7.44], [3.92, 13.04, 8.2], [1.95, 10.31, 8.08], [1.96, 15.93, 8.15], [1.96, 13.85, 8.86], [3.92, 12.57, 10.32], [3.92, 10.4, 10.88], [0.0, 16.16, 10.92], [1.96, 13.33, 11.06], [1.96, 11.2, 11.67], [0.0, 9.85, 13.06], [1.96, 16.26, 13.73], [0.0, 13.45, 13.77], [1.96, 10.64, 13.81], [-0.0, 17.06, 14.48], [1.96, 15.71, 15.9], [1.96, 13.57, 16.57], [0.0, 10.76, 16.62], [0.0, 16.51, 16.66], [-0.0, 14.37, 17.33], [1.96, 13.02, 18.75], [1.96, 10.88, 19.42], [1.96, 16.63, 19.46], [0.0, 13.82, 19.5], [-0.0, 11.68, 20.17], [1.96, 10.33, 21.6], [3.92, 16.74, 22.27], [1.96, 13.94, 22.31], [0.0, 11.13, 22.35], [-0.0, 8.99, 23.02], [3.9, 16.21, 24.45], [3.86, 14.07, 25.07], [1.92, 11.21, 25.23], [1.94, 17.0, 25.15], [1.91, 14.88, 25.83], [3.82, 13.46, 27.23], [3.73, 11.37, 27.96], [1.27, 8.62, 28.2], [1.84, 14.22, 27.97], [1.75, 12.05, 28.89], [0.71, 2.73, 40.56], [2.67, 1.3, 40.56], [2.67, 4.15, 40.56], [0.71, 5.58, 40.56], [2.67, 5.58, 38.59], [0.71, 4.15, 38.59], [0.71, 1.3, 38.59], [2.67, 2.73, 38.59], [0.71, 2.73, 36.61], [2.67, 1.3, 36.61], [2.67, 4.15, 36.61], [0.71, 16.99, 36.61], [2.67, 5.58, 34.63], [0.71, 4.15, 34.63], [0.71, 1.3, 34.63], [2.67, 2.73, 34.63], [0.71, 2.73, 32.65], [2.67, 1.3, 32.65], [2.67, 4.15, 32.65], [0.71, 5.58, 32.65], [2.67, 5.58, 30.67], [0.71, 4.15, 30.67], [0.71, 1.3, 30.67], [2.67, 2.73, 30.67], [0.71, 14.13, 40.56], [2.67, 12.71, 40.56], [2.67, 15.56, 40.56], [0.71, 16.99, 40.56], [2.67, 16.99, 38.59], [0.71, 15.56, 38.59], [0.71, 12.71, 38.59], [2.67, 14.13, 38.59], [0.71, 14.13, 36.61], [2.67, 12.71, 36.61], [2.67, 15.56, 36.61], [0.71, 11.28, 36.61], [2.67, 16.99, 34.63], [0.71, 15.56, 34.63], [0.71, 12.71, 34.63], [2.67, 14.13, 34.63], [0.71, 14.13, 32.65], [2.67, 12.71, 32.65], [2.67, 15.56, 32.65], [0.71, 16.99, 32.65], [2.67, 16.99, 30.67], [0.71, 15.56, 30.67], [0.71, 12.71, 30.67], [2.67, 14.13, 30.67], [0.71, 8.43, 40.56], [2.67, 7.01, 40.56], [2.67, 9.86, 40.56], [0.71, 11.28, 40.56], [2.67, 11.28, 38.59], [0.71, 9.86, 38.59], [0.71, 7.01, 38.59], [2.67, 8.43, 38.59], [0.71, 8.43, 36.61], [2.67, 7.01, 36.61], [2.67, 9.86, 36.61], [0.71, 5.58, 36.61], [2.67, 11.28, 34.63], [0.71, 9.86, 34.63], [0.71, 7.01, 34.63], [2.67, 8.43, 34.63], [0.71, 8.43, 32.65], [2.67, 7.01, 32.65], [2.67, 9.86, 32.65], [0.71, 11.28, 32.65], [2.67, 11.28, 30.67], [0.71, 9.86, 30.67], [0.71, 7.01, 30.67], [2.67, 8.43, 30.67]], "relaxed_positions_A": [[1.96, 6.6, 7.44], [1.96, 4.49, 8.2], [3.91, 1.76, 8.08], [3.91, 7.38, 8.15], [3.92, 5.3, 8.86], [1.96, 4.02, 10.32], [1.96, 1.84, 10.88], [1.96, 7.6, 10.92], [3.92, 4.77, 11.06], [3.92, 2.64, 11.67], [1.96, 1.29, 13.06], [3.92, 7.7, 13.73], [1.96, 4.9, 13.77], [0.0, 2.09, 13.81], [1.96, 8.5, 14.48], [0.0, 7.16, 15.9], [3.92, 5.01, 16.57], [1.96, 2.21, 16.62], [1.96, 7.95, 16.66], [1.96, 5.81, 17.33], [0.0, 4.47, 18.75], [3.92, 2.32, 19.42], [0.0, 8.07, 19.46], [1.96, 5.26, 19.5], [1.96, 3.12, 20.17], [0.0, 1.78, 21.6], [1.96, 8.19, 22.27], [0.0, 5.38, 22.31], [1.96, 2.57, 22.35], [1.96, 0.43, 23.02], [1.97, 7.68, 24.44], [2.0, 5.51, 25.05], [0.02, 2.62, 25.22], [0.01, 8.47, 25.19], [0.04, 6.32, 25.75], [2.06, 4.99, 27.2], [2.16, 2.88, 28.05], [0.46, 17.1, 28.41], [0.08, 5.79, 27.94], [0.22, 3.7, 28.58], [0.0, 15.15, 7.44], [3.92, 13.04, 8.2], [1.95, 10.31, 8.08], [1.96, 15.93, 8.15], [1.96, 13.85, 8.86], [3.92, 12.57, 10.32], [3.92, 10.4, 10.88], [0.0, 16.16, 10.92], [1.96, 13.33, 11.06], [1.96, 11.2, 11.67], [0.0, 9.85, 13.06], [1.96, 16.26, 13.73], [0.0, 13.45, 13.77], [1.96, 10.64, 13.81], [0.0, 17.06, 14.48], [1.96, 15.71, 15.9], [1.96, 13.57, 16.57], [0.0, 10.76, 16.62], [0.0, 16.51, 16.66], [0.0, 14.37, 17.33], [1.96, 13.02, 18.75], [1.96, 10.88, 19.42], [1.96, 16.63, 19.46], [0.0, 13.82, 19.5], [0.0, 11.68, 20.17], [1.96, 10.33, 21.6], [3.92, 16.74, 22.27], [1.96, 13.94, 22.31], [0.0, 11.13, 22.35], [0.0, 8.99, 23.02], [3.92, 16.22, 24.46], [3.92, 14.06, 25.12], [2.0, 11.24, 25.18], [1.96, 17.01, 25.19], [1.96, 14.89, 25.87], [3.91, 13.47, 27.26], [3.79, 11.34, 27.98], [1.43, 8.63, 28.12], [1.95, 14.23, 28.06], [1.83, 12.07, 28.8], [0.66, 2.73, 40.65], [2.62, 1.3, 40.65], [2.62, 4.15, 40.65], [0.66, 5.58, 40.65], [2.62, 5.58, 38.67], [0.66, 4.15, 38.67], [0.66, 1.3, 38.67], [2.62, 2.73, 38.67], [0.66, 2.73, 36.69], [2.62, 1.3, 36.69], [2.62, 4.15, 36.69], [0.66, 16.98, 36.69], [2.61, 5.57, 34.73], [0.65, 4.14, 34.71], [0.66, 1.3, 34.7], [2.62, 2.72, 34.7], [0.62, 2.72, 32.72], [2.59, 1.22, 32.78], [2.59, 4.16, 32.76], [0.63, 5.55, 32.69], [2.58, 5.62, 30.88], [0.55, 4.08, 30.52], [0.59, 1.29, 30.73], [2.52, 2.64, 30.99], [0.66, 14.13, 40.65], [2.62, 12.71, 40.65], [2.62, 15.56, 40.65], [0.66, 16.98, 40.65], [2.62, 16.98, 38.67], [0.66, 15.56, 38.67], [0.66, 12.71, 38.67], [2.62, 14.13, 38.67], [0.66, 14.13, 36.69], [2.62, 12.71, 36.69], [2.62, 15.56, 36.69], [0.66, 11.28, 36.69], [2.62, 16.98, 34.75], [0.66, 15.56, 34.72], [0.65, 12.71, 34.7], [2.62, 14.15, 34.7], [0.66, 14.15, 32.74], [2.62, 12.69, 32.76], [2.62, 15.62, 32.75], [0.64, 16.96, 32.68], [2.56, 16.95, 30.7], [0.64, 15.46, 30.62], [0.71, 12.81, 30.62], [2.65, 14.18, 30.97], [0.66, 8.43, 40.65], [2.62, 7.0, 40.65], [2.62, 9.85, 40.65], [0.66, 11.28, 40.65], [2.62, 11.28, 38.67], [0.66, 9.85, 38.67], [0.66, 7.0, 38.67], [2.62, 8.43, 38.67], [0.66, 8.43, 36.69], [2.62, 7.0, 36.69], [2.62, 9.85, 36.69], [0.66, 5.58, 36.69], [2.61, 11.29, 34.73], [0.65, 9.87, 34.7], [0.65, 7.0, 34.7], [2.61, 8.45, 34.71], [0.66, 8.46, 32.73], [2.61, 6.99, 32.79], [2.62, 9.91, 32.73], [0.66, 11.31, 32.65], [2.65, 11.32, 30.75], [0.67, 9.77, 30.62], [0.67, 7.08, 30.63], [2.66, 8.44, 30.95]], "largest_force_eV_per_A": 0.043}, "run_times": ["structure search with the learned potential PET-MAD and D3 (152 atoms): 260 s on 16 vCPUs (AMD EPYC).", "r²SCAN+rVV10 potentials and edges of a bulk crystal in our DFT code (5 atoms): 7 s on 16 vCPUs (AMD EPYC).", "HSE06 band edges of a bulk crystal in our DFT code (5 atoms): 41 s on 16 vCPUs (AMD EPYC).", "r²SCAN+rVV10 relaxation of a slab in our DFT code, 4 runs (72 to 152 atoms): 168 to 4,698 s each on 16 vCPUs (Intel Xeon).", "r²SCAN+rVV10 single point of a slab in our DFT code (152 atoms): 599 s on 60 vCPUs (Intel Xeon).", "r²SCAN+rVV10 single point of a slab in our DFT code, 2 runs (72 to 80 atoms): 173 to 395 s each on 16 vCPUs (Intel Xeon)."]}